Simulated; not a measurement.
{"formula": "Mg2AlSn", "space_group": "P2_1/m", "property": "orbital make-up of the electronic states", "method": {"name": "r²SCAN, with Löwdin's projections of the states", "program": "our DFT code", "known_error": "In our tests on 61 crystals, our DFT code and VASP agreed within 0.05 eV on a centre and 1 point on a share nine times in ten, but another choice of orbitals often changes a share by 10 to 60% of itself, and typically moves a centre by 0.1 eV, or by 0.3 for an early metal's d and 0.7 for a metal's p."}, "notes": ["Our DFT code projects the states on free atoms' orbitals, made orthogonal by Löwdin's method, and our own script averages over energy, so counts and shares are approximate.", "A shell's centre is the mean energy of the middle 80% of its filled states, over all its element's atoms, and its marks are the means around their 10% and 90% points. Its count includes its share of the bonds, so a formally empty shell has one too.", "Energies are from the Fermi level, and states are counted down to −17 eV. A shell may have gaps between its marks, so its centre is a mean and needn't be a level. Weight in a distant band can pull a mark far out, and the centre too.", "Densities of states are of both spins, and are converged to about 5%, except beside narrow peaks and in dips. Those at the Fermi level are averaged over about 0.1 eV, so beside a steep edge they take in its tail.", "The rest of the states lies in shells that aren't named, such as most elements' outer s, or in no orbital, as between the atoms. Most metals' empty p shells aren't projected on, so their neighbours' counts and shares take in part of that weight.", "These states are calculated without spin–orbit coupling, which would split Sn 5p."], "values": {"filled_shells": {"Al 3p": {"electrons_per_atom": 2.9, "centre_eV": -2.84, "lower_mark_eV": -7.3, "upper_mark_eV": -0.7}, "Sn 5s": {"electrons_per_atom": 1.6, "centre_eV": -7.86, "lower_mark_eV": -9.7, "upper_mark_eV": -3.3}, "Sn 5p": {"electrons_per_atom": 3.6, "centre_eV": -3.16, "lower_mark_eV": -5.9, "upper_mark_eV": -1.1}}, "states_at_the_fermi_level_per_eV_per_atom": 0.23, "mean_states_per_eV_per_atom_in_ranges_from_the_fermi_level": {"−1.5 to 0 eV": 0.29, "−0.3 to 0 eV": 0.23, "0 to 0.3 eV": 0.23, "0 to 1.5 eV": 0.41}, "shares_at_the_fermi_level_percent": {"Al 3p": 37, "Sn 5p": 29, "Sn 5s": 4, "the rest": 29}, "states_at_the_fermi_level_per_eV_per_atom_of_its_element": {"Al 3p": 0.34, "Sn 5s": 0.04, "Sn 5p": 0.27}}, "structure": {"cell": {"a": 5.481, "b": 4.291, "c": 8.104, "beta": 102.53}, "sites": [["Mg", "2e", 0.1997, 0.25, 0.4343], ["Mg", "2e", 0.6749, 0.25, 0.9306], ["Al", "2e", 0.626, 0.25, 0.2972], ["Sn", "2e", 0.117, 0.25, 0.7946]], "relaxed_in": "r²SCAN", "starting_structure": "a guess, made by putting other elements into a known structure and scaling its cell"}, "ground_state": {"method": "r²SCAN", "program": "our DFT code", "energy_above_hull_meV_per_atom": 185, "magnetic_order": "none"}, "notes_on_the_results": {"notes": ["Within 1.5 eV of the Fermi level the density of states, per eV and atom and averaged over about 0.1 eV, is highest (0.53) at +1.20 eV. Within 1.5 eV of the Fermi level it is lowest (0.22) at +0.10 eV."]}, "run_times": {"this_property": ["Our DFT code, r²SCAN single point with density of states (8 atoms, 280 k-points, 1,620-point k-mesh for the density of states): 17 s on 16 vCPUs (AMD EPYC)."]}}